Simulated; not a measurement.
{"formula": "ScNb4Mn5", "space_group": "P4/mmm", "property": "magnetic ordering temperature, exchange couplings and magnons", "method": {"name": "r²SCAN linear response, with a classical Monte Carlo", "program": "The DFT code and UppASD 6.0.2"}, "notes": ["The spins are turned slightly, with all the electrons free to relax, and the energy is mapped on E = −Σ J e·e over pairs of unit vectors, so a positive J favours parallel spins.", "The model leaves out anisotropy, which can hold a collinear order against a small gain.", "The Curie–Weiss temperature is much rougher than an ordering temperature, and can have the wrong sign where couplings compete.", "A coupling's neighbours are the number of such pairs that an atom of its first site has, on average.", "An element's sites are numbered as they come in the structure.", "The remaining notes are on the crystal's structure and ground state.", "r²SCAN can give a metal moments that are too large, or that the real one lacks, and can choose the wrong order.", "r²SCAN's large moments on Mn made several metals' volumes over 5% too large in our tests."], "caution": "Some of these results are doubtful; see the notes after them.", "structure": {"cell": {"a": 3.065, "c": 16.449}, "sites": [["Sc", "1a", 0, 0, 0], ["Nb", "2g", 0, 0, 0.2227], ["Nb", "2g", 0, 0, 0.4078], ["Mn", "1d", 0.5, 0.5, 0.5], ["Mn", "2h", 0.5, 0.5, 0.1218], ["Mn", "2h", 0.5, 0.5, 0.3141]], "relaxed_in": "r²SCAN", "starting_structure": "a guess, made by putting other elements into a known structure and scaling its cell"}, "values": {"curie_temperature_K": null, "mean_field_temperature_K": null, "curie_weiss_temperature_K": 953, "model_keeps_the_order": false, "magnon_bandwidth_meV": null, "mean_spins_with_what_they_induce_μB": {"Mn2": 2.61}, "chief_couplings": [{"pair": "Mn2–Mn2", "distance_Å": 3.06, "neighbours": 4, "J_meV": 22.2}, {"pair": "Mn2–Mn2", "distance_Å": 4.01, "neighbours": 1, "J_meV": 75.4}, {"pair": "Mn2–Mn2", "distance_Å": 4.33, "neighbours": 4, "J_meV": 6.3}, {"pair": "Mn2–Mn2", "distance_Å": 5.05, "neighbours": 4, "J_meV": 1.4}, {"pair": "Mn2–Mn2", "distance_Å": 5.9, "neighbours": 4, "J_meV": 6.3}, {"pair": "Mn2–Mn2", "distance_Å": 6.13, "neighbours": 4, "J_meV": 6.2}, {"pair": "Mn2–Mn2", "distance_Å": 9.19, "neighbours": 4, "J_meV": 4.4}, {"pair": "Mn2–Mn2", "distance_Å": 13.17, "neighbours": 4, "J_meV": -0.6}]}, "ground_state": {"method": "r²SCAN", "program": "dft", "energy_above_hull_meV_per_atom": 104, "magnetic_order": "ferromagnetic", "kind_of_order_is_decided_in_this_method": null}, "notes_on_the_results": {"notes": ["In this calculation it is a metal. The moments on Sc (0.54 μB), Nb1 (0.50 μB) and Mn1 (0.11 μB) count as induced, and not as spins. Induced moments are by Hirshfeld's partitioning.", "All of one atom's couplings add up to: Mn2 +246 meV. The model fades them out between 12 and 24 Å, and each sum is of the faded ones, though the chief couplings are given whole.", "Cooled in UppASD, the model ends in another collinear order, 1.4 meV per spin below this order. That gain is 1.2% of the cooled state's energy. In that state the Mn2–Mn2 pairs at 12.44 Å that are parallel in this order have a mean cosine of −1.00, and the Mn2–Mn2 pairs at 13.17 Å that are parallel in this order have a mean cosine of −1.00.", "In a classical Monte Carlo (UppASD) the cooled state orders at 668 K, against 965 K in mean field. Since that state isn't the collinear order that was calculated, neither of its temperatures is given as a value. In one direction its order has next to no stiffness, since its layers or chains are hardly coupled or since couplings cancel, and a lone layer or chain of such spins never quite orders. So the Monte Carlo's figure is only an estimate: the temperature at which the order spreads across the finite sample that was simulated, or across one of its layers. Whether and where the real crystal orders would depend on its anisotropy and on quantum fluctuations, which are left out.", "The response is on a k-mesh of 768 points, with a smearing of 0.1 eV.", "A metal's distant couplings converge slowly. In our test on 142 metals of up to 16 atoms, by the force theorem, a k-mesh 1.5 times as fine, with the couplings faded out by 36 Å, changed the mean-field temperature by a median 1%. It changed those stiffnesses and magnon speeds that we would give as values by a median 3%, and one in ten by over 14%, and it reversed the order's stability against small turns in 9 of the metals.", "The remaining notes are on the crystal's structure and ground state.", "Whether the kind of order is decided isn't given, since it didn't pass our checks."]}, "run_times": {"this_property": ["r²SCAN single point (10 atoms, 98 k-points, spin-polarised, light settings): 13 s on 4 vCPUs (AMD EPYC).", "r²SCAN single point with exchange couplings (10 atoms, 768 k-points, spin-polarised): 20 min on 8 vCPUs (Intel Xeon).", "UppASD, classical Heisenberg Monte Carlo temperature scan with the model's ground state (2 spins and 765 couplings per cell, supercells of some thousands of spins): 17 min on 2 vCPUs (AMD EPYC).", "Together these used 3.2 vCPU-hours."]}}